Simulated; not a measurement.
{"formula": "La7BiBr12", "space_group": "R-3m", "property": "Bader charges", "method": {"name": "r²SCAN+rVV10, with Bader's analysis of the density", "program": "our DFT code", "known_error": "In our tests on over 100 crystals, our DFT code's and VASP's mean charges of an element differed by 0.01 e in the median, and by about 0.3 e at most, in perchlorates, where our DFT code's match a calculation with all the electrons."}, "notes": ["Sites are numbered by element in the order of the structure's list, and are given only where an element's atoms differ by 0.05 e or more.", "A Bader charge is not an oxidation state: in a salt it's usually smaller, and in an alloy it also counts how the atoms share the space.", "Our own script averages the atoms' charges, and gives any maximum of the density on a bond between two like atoms of a non-metal or metalloid to those atoms.", "Electrons between the atoms, as in an electride, count as an atom's unless the density has a maximum there.", "The values leave out spin–orbit coupling."], "structure": {"cell": {"a": 15.663, "c": 8.506}, "sites": [["La", "3a", 0, 0, 0], ["La", "18h", 0.1036, 0.8964, 0.2545], ["Bi", "3b", 0, 0, 0.5], ["Br", "18g", 0.2652, 0, 0.5], ["Br", "18h", 0.1072, 0.8928, 0.8823]], "relaxed_in": "r²SCAN+rVV10", "starting_structure": "a guess, made by putting other elements into a known structure and scaling its cell"}, "values": {"mean_charges_e": {"La": 1.46, "Bi": -1.44, "Br": -0.73}, "charges_of_unlike_sites_e": {"La1": 0.96, "La2": 1.55}, "mean_basin_volumes_Å3": {"La": 24.0, "Bi": 48.3, "Br": 32.2}}, "ground_state": {"method": "r²SCAN+rVV10", "program": "our DFT code", "energy_above_hull_meV_per_atom": 75, "magnetic_order": "none"}, "notes_on_the_results": {"notes": ["The remaining notes are on the crystal's structure and ground state.", "The crystal's relaxation began in space group R-3 with 20 atoms in the primitive cell, and ended within 0.03 Å of the higher symmetry of space group R-3m."]}, "run_times": {"this_property": ["Our DFT code, r²SCAN+rVV10 single point with Bader charges (20 atoms, 175 k-points): 53 s on 16 vCPUs (Intel Xeon)."]}}